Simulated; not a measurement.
{"series": "Single impacts of H on bare W(110), along the normal, aimed at point 1 of an evenly scattered sequence", "what_changes": "the impact's energy", "about": "These values are gathered from the members' own records, and the series may have further members that aren't given here. A pair of members is compared in the methods that have both. The methods disagree on it if two put it in opposite orders, each by more than any stated margin, and it's otherwise too close to tell if one is within that margin. Signs are counted likewise. A percentage is null where the mean size is within the margin. Agreement between methods doesn't show that they're right.", "quantities": [{"quantity": "the share of its energy that the projectile takes away, in %", "methods_and_checks": ["Each value is from one trajectory of a neutral atom into a slab at rest, by Born–Oppenheimer dynamics in VASP in the functional that is named. It hasn't been checked against measurements. The periodic cells are small, which can change what leaves and the damage. Such cells were tested against much larger ones with Ar, on a learned potential. Where either cell lost an atom off its top, both lost as many in about 70%. The counts of broken bonds differed by 28% of their mean. Bonds are judged by distance."], "members": [{"member": "5 eV", "note": "In r²SCAN: The H is reflected, and keeps 4.82 eV (96.4% of its energy). Nothing else leaves within 100 fs. No bond is left broken or new. The share leaves out the H's loss to the metal's electrons, which may well be the larger. Its own record lists a doubt.", "r²SCAN": 96.4}, {"member": "25 eV", "note": "In r²SCAN: The H is reflected, and keeps 22.91 eV (91.6% of its energy). Nothing else leaves within 56 fs. No bond is left broken or new. The share leaves out the H's loss to the metal's electrons, which may well be the larger. Its own record lists a doubt.", "r²SCAN": 91.6}]}, {"quantity": "the projectile's greatest depth beneath the host's highest atom, in Å", "methods_and_checks": ["Each value is from one trajectory of a neutral atom into a slab at rest, by Born–Oppenheimer dynamics in VASP in the functional that is named. It hasn't been checked against measurements."], "members": [{"member": "5 eV", "note": "Its own record lists a doubt.", "r²SCAN": -0.4}, {"member": "25 eV", "note": "Its own record lists a doubt.", "r²SCAN": 6.05}]}, {"quantity": "the greatest kinetic energy of any of the slab's atoms, in eV", "methods_and_checks": ["Each value is from one trajectory of a neutral atom into a slab at rest, by Born–Oppenheimer dynamics in VASP in the functional that is named. It hasn't been checked against measurements."], "members": [{"member": "5 eV", "note": "Its own record lists a doubt.", "r²SCAN": 0.05}, {"member": "25 eV", "note": "Its own record lists a doubt.", "r²SCAN": 0.45}]}, {"quantity": "the potential energy at the step with the greatest force on the projectile, in eV", "methods_and_checks": ["Single points in VASP on structures from one r²SCAN trajectory for each member, counted from the slab at rest and the projectile far away. All the methods share those structures, and what an impact leaves is partly chance, so their agreement doesn't make a jump between members a trend. No such energy has been checked against a measurement."], "members": [{"member": "5 eV", "note": "Its own record lists a doubt.", "r²SCAN": 1.35, "r²SCAN+rVV10": 1.33, "PBEsol": 1.25, "RPBE": 1.66}, {"member": "25 eV", "note": "Its own record lists a doubt.", "r²SCAN": 20.91, "r²SCAN+rVV10": 20.89, "PBEsol": 20.68, "RPBE": 21.22}], "agreement": {"margin": 0.2, "all methods": {"on_each_member's_sign": {"agree": 2, "disagree": 0}, "on_each_pair's_order": {"agree": 1, "disagree": 0}}, "r²SCAN+rVV10 against r²SCAN": {"on_each_member's_sign": {"agree": 2, "disagree": 0}, "on_each_pair's_order": {"agree": 1, "disagree": 0}, "mean_difference": -0.02, "mean_absolute_difference_as_percent_of_the_mean_size": 0.2, "mean_absolute_difference_in_changes_between_members_as_percent_of_their_mean_size": 0.0}, "PBEsol against r²SCAN": {"on_each_member's_sign": {"agree": 2, "disagree": 0}, "on_each_pair's_order": {"agree": 1, "disagree": 0}, "mean_difference": -0.165, "mean_absolute_difference_as_percent_of_the_mean_size": 1.5, "mean_absolute_difference_in_changes_between_members_as_percent_of_their_mean_size": 0.7}, "RPBE against r²SCAN": {"on_each_member's_sign": {"agree": 2, "disagree": 0}, "on_each_pair's_order": {"agree": 1, "disagree": 0}, "mean_difference": 0.31, "mean_absolute_difference_as_percent_of_the_mean_size": 2.8, "mean_absolute_difference_in_changes_between_members_as_percent_of_their_mean_size": 0.0}}}]}